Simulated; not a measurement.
{"film": "amorphous In–Ga–Zn oxide (In:Ga:Zn = 2:1:1)", "defect": "an oxygen vacancy", "series": "Oxygen vacancies in amorphous In–Ga–Zn oxide (In:Ga:Zn = 2:1:1), from site to site", "method": "Plane-wave PAW DFT in our DFT code, at the one k-point (¼, ¼, ¼) and at the film's own fixed lattice. r²SCAN found the structures, with the middle of a smooth cutoff at 330 eV in the searches and then at 540 eV. HSE06, DD-PBE0 and HISS are single points at those structures, at 510 eV. DD-PBE0 has 1/ε∞ = 0.267 of exact exchange, by the film's calculated ε∞, and HISS is a double range-separated hybrid. An even number of electrons was relaxed without spin, and then tested for a lower magnetic state in r²SCAN, but in the hybrids only at saddles with a narrow gap. \"HSE06, relaxed\" is no single point, but has each structure converged again in HSE06. At each charge DFT relaxed starting structures about the site, and for a full shell that stayed there a learned potential proposed more. The lowest form at the site was taken, which needn't be the lowest in the cell. Where hops were searched, it then settled, step by step, into any lower minimum that it reaches with its electrons kept, either over less than 0.2 eV or, if that minimum is no hop away, by a way no higher than its lowest hop. Values are for the settled form unless they say otherwise. A vacancy lies at that O site of the perfect film which is left over when all O are matched to those by the least movement, so it can move while trapped electrons stay on some of the same metals. An ionised one often settles at another site, and its main level then includes that move. Annealing, which wasn't done, would let an ionised one find lower sites and the glass close up further about it, and so raise its levels. A hop moves an O or H by over 1.5 Å to another site, or changes what an H is bonded to. It keeps any trapped electrons at every minimum and saddle on its way, and in r²SCAN has a barrier back of at least 0.15 eV. Its barrier is r²SCAN's highest saddle over the start, with no zero-point energy or correction for images. Where it has several, those within 0.1 eV of that one were tested too, and some lower ones, as where its prefactor is large. Its rate adds the waiting time over any of them that lengthens the wait by a quarter or more in some method. An untested one may still be the slowest. A rate is along that one way, and counts no time in any minimum but the start. A hop's end may fall further. A single hop may be undone, so these aren't the activation energies of diffusion. Climbing-image nudged elastic bands (NEBs) ran towards the likeliest neighbouring minima. A saddle was sought at each hump, and any that converged was relaxed down both sides, until saddles, or NEBs with no hump, joined the two ends, or a few rounds had run. The lowest hops found are given, with each sort of end in turn. Rates are from harmonic transition-state theory with quantum modes and no thermal expansion, times Skodje and Truhlar's tunnelling factor for a parabolic barrier. A prefactor is one saddle's rate divided by exp(−barrier/kT), so it includes the zero-point energy, which the barrier leaves out. Every method's rate has r²SCAN's prefactor, in which any other mode within 15 cm⁻¹ of zero counts as 15. The modes are the whole cell's, at the lower cutoff. Structures and charges are r²SCAN's. In, Ga and Zn count as bonded to O within 2.65, 2.35 and 2.5 Å, and to H within 2.45, 2.2 and 2.25. A bond to O is broken or made if it passes that by 0.15 Å on both sides. Coordinates are in Å from the O, the vacant site, the H or the middle of two H.", "film's_making": "The film is modelled by 8 cubic, periodic and stoichiometric cells of 171 atoms, with no surface and no hydrogen of their own. A learned potential cooled each from a melt, at 10 K/ps from 1,900 to 700 K, at no pressure. r²SCAN relaxed the cells to zero pressure, though a cube keeps a shear stress of about 1 GPa, and aged them: it put a vacancy (neutral, and +2) or a proton at each O, or a hydride beside each metal atom, relaxed, undid that and relaxed again, and kept any form that was over 0.04 eV lower with no O–O or metal–metal bond. A wider search can still find lower ones. A sputtered or ALD film isn't made so, and its structure may differ.", "known_errors": "At 34 sites r²SCAN's search was repeated with twice the effort and another seed. Of their 50 lowest barriers, 37 stayed within 0.05 eV. The rest moved by a median of 24%, and three several-fold, mostly as the defect began in another form. At the full cutoff and with opposite finite differences, 12 hops' r²SCAN prefactors moved by 0.08 of a decade (root mean square; 20%), but the harmonic approximation itself wasn't tested. Converged again in cells eight times as large, in r²SCAN at the lower cutoff, 61 barriers moved by 0.10 eV (root mean square; 12% of their mean), and most where the defect rearranges the film widely. Nine more had saddles whose filled level lay over r²SCAN's conduction edge or within 0.3 eV of it, and at least four of those ionised. Even with their electrons kept at the defect, the nine fell by 25% on average (17% in HSE06 at those structures), and two by over 75%. At the same structures, 31 r²SCAN barriers differed in VASP by 0.05 eV (root mean square; 6%). Against the RPA at the same structures, 36 barriers of defects with H were on average 12% lower in r²SCAN, and 7 to 8% in HSE06 and DD-PBE0, while HISS's scattered by 12%. For 24 of bare vacancies, the root mean square difference was 5% in HSE06 and DD-PBE0, 10% in r²SCAN and 14% in HISS. ", "lab_check": "We found no measured barrier or rate that is known to be this defect's, so these values are unchecked. Models of films' anneals and transistors' drift that were built on like calculations have missed their tests against measurements.", "cell": {"atoms": "In36 Ga18 Zn18 O99", "side_Å": 13.07, "film's_density_g/cm³": 6.1}, "site": "cell 1, site 85 (In3Ga), an O that was chosen at random, apart from its cell's others", "charges": [{"charge": "+2", "start": {"vacant_O_site_in_the_perfect_film,_which_isn't_the_chosen_one": {"its_metals_(and_how_many_O_each_has)": "In at 2.08 Å (6 O), In at 2.10 Å (5 O), In at 2.19 Å (6 O), In at 2.47 Å (5 O)", "Bader_charge_e": -1.28, "electron's_potential_energy_over_the_mean_at_O_eV": 0.57}}, "search": "19 relaxations at neighbouring places, 36 NEBs and 41 saddles", "hops": [{"hop": "the vacancy moves", "saddles_on_the_way": 2, "film's_change": {"furthest_move": "O by 2.13 Å", "move_over_0.5_Å": "4 O and 1 In", "bonds_broken": "3 In–O", "bonds_made": "2 In–O, 1 Ga–O and 1 Zn–O"}, "saddle": {"its_unstable_mode_moves_most": "O", "moving_O's_metals": "Ga at 1.82 Å (4 O), Zn at 2.08 Å (5 O), In at 2.17 Å (5 O)", "atoms_within_3.5_Å_of_the_moving_O_xyz": "O 0.00 0.00 0.00; Ga 0.60 1.00 -1.39; Zn 1.31 -1.55 0.46; In -1.84 -0.85 0.76; O -0.72 -2.49 1.28; O 1.39 -1.02 2.33; O 1.80 2.29 -0.79; O 1.19 -0.08 -2.80; O -3.02 0.09 -0.54; In 0.06 2.58 1.77; O -0.63 2.22 -2.14; O 2.92 -1.07 -0.63; O -1.93 -0.47 2.86", "imaginary_wavenumber_cm⁻¹": 42}, "end": {"metals_about_the_emptied_site": "In2Ga"}, "end_over_the_start_eV": {"r²SCAN": 0.83, "HSE06": 0.93, "DD-PBE0": 0.94, "HISS": 1.06, "HSE06, relaxed": 0.9}, "barrier_eV": {"r²SCAN": 1.07, "HSE06": 1.05, "DD-PBE0": 1.04, "HISS": 0.98}, "barrier's_range_across_methods": {"eV": 0.09, "percent_of_their_mean": 9}, "zero-point_change_eV": 0.0, "rates": {"100 °C": {"prefactor_THz": 11.0, "log10_of_the_rate_per_second": {"r²SCAN": -1.5, "HSE06": -1.1, "DD-PBE0": -1.0, "HISS": -0.2}, "range_in_decades": 1.2}, "250 °C": {"prefactor_THz": 12.0, "log10_of_the_rate_per_second": {"r²SCAN": 2.7, "HSE06": 3.0, "DD-PBE0": 3.1, "HISS": 3.6}, "range_in_decades": 0.9}, "400 °C": {"prefactor_THz": 13.0, "log10_of_the_rate_per_second": {"r²SCAN": 5.1, "HSE06": 5.3, "DD-PBE0": 5.3, "HISS": 5.8}, "range_in_decades": 0.7}}, "notes": ["At the saddle, a run in relaxed HSE06 failed.", "In HISS there is little or no barrier back, so the end wouldn't last."]}, {"hop": "the vacancy moves", "saddles_on_the_way": 2, "at_the_highest": "a rearrangement on the way", "film's_change": {"furthest_move": "O by 2.00 Å", "move_over_0.5_Å": "7 O and 3 In", "bonds_broken": "4 In–O", "bonds_made": "3 In–O, 1 Ga–O and 1 Zn–O"}, "saddle": {"its_unstable_mode_moves_most": "O", "moving_O's_metals": "Zn at 1.83 Å (3 O), In at 2.00 Å (5 O), In at 2.46 Å (6 O)", "atoms_within_3.5_Å_of_the_moving_O_xyz": "O 0.00 0.00 0.00; Zn -1.65 -0.75 -0.26; In 0.81 1.68 -0.72; In 1.83 -1.16 1.18; O 2.52 0.30 -0.20; In 1.55 -0.96 -1.98; O 1.38 -2.48 -0.54; O 0.31 -1.89 2.34; O -2.48 -1.10 1.37; O 1.29 0.91 -2.67; O -1.73 -2.17 -1.51; Zn -0.32 -3.36 -0.72", "imaginary_wavenumber_cm⁻¹": 90}, "end": {"metals_about_the_emptied_site": "In3Ga"}, "end_over_the_start_eV": {"r²SCAN": 0.9, "HSE06": 0.82, "DD-PBE0": 0.82, "HISS": 0.8}, "barrier_eV": {"r²SCAN": 1.11, "HSE06": 0.93, "DD-PBE0": 0.9, "HISS": 0.72, "HSE06, relaxed": 0.93}, "barrier's_range_across_methods": {"eV": 0.4, "percent_of_their_mean": 43}, "zero-point_change_eV": 0.05, "other_saddles_that_slow_it": [{"over_r²SCAN's_highest_eV": {"r²SCAN": -0.25, "HSE06": -0.01, "DD-PBE0": 0.03, "HISS": 0.26}, "imaginary_wavenumber_cm⁻¹": 55, "zero-point_change_eV": -0.05, "prefactor_THz": {"100 °C": 350.0, "250 °C": 340.0, "400 °C": 330.0}}], "rates": {"100 °C": {"prefactor_THz": 1.1, "log10_of_the_rate_per_second": {"r²SCAN": -3.0, "HSE06": -0.5, "DD-PBE0": -0.1, "HISS": 1.3, "HSE06, relaxed": -0.5}, "range_in_decades": 4.3}, "250 °C": {"prefactor_THz": 1.5, "log10_of_the_rate_per_second": {"r²SCAN": 1.5, "HSE06": 3.2, "DD-PBE0": 3.5, "HISS": 4.9, "HSE06, relaxed": 3.2}, "range_in_decades": 3.4}, "400 °C": {"prefactor_THz": 1.8, "log10_of_the_rate_per_second": {"r²SCAN": 3.9, "HSE06": 5.3, "DD-PBE0": 5.5, "HISS": 6.7, "HSE06, relaxed": 5.3}, "range_in_decades": 2.8}}, "notes": ["At the end, relaxing in HSE06 led to another structure, with a move of 1.0 Å, so that has no value.", "Its rates count the other saddle given too, while the barrier and the prefactor beside them are those of r²SCAN's highest alone. A height over it is from single points at both saddles, as the search left them, with spin tested only at a narrow gap. Relaxed HSE06 takes HSE06's."]}, {"hop": "the vacancy moves", "saddles_on_the_way": 2, "film's_change": {"furthest_move": "O by 2.81 Å", "move_over_0.5_Å": "3 O and 1 In", "bonds_broken": "3 In–O and 1 Zn–O", "bonds_made": "4 In–O and 1 Zn–O"}, "saddle": {"its_unstable_mode_moves_most": "O", "moving_O's_metals": "In at 2.10 Å (5 O), In at 2.19 Å (6 O), In at 2.19 Å (6 O), Zn at 2.37 Å (5 O)", "atoms_within_3.5_Å_of_the_moving_O_xyz": "O 0.00 0.00 0.00; In -1.11 -1.49 -0.99; In -1.03 1.78 -0.74; In 1.98 -0.91 -0.14; Zn 0.06 -1.14 2.08; O 0.20 -2.45 0.45; O -1.50 0.25 -2.29; O -0.16 2.57 0.98; O 1.97 -0.68 2.04; O -2.58 1.50 1.01; Ga -1.24 1.91 2.28; O -0.32 0.65 3.24; O 0.29 2.51 -2.17; O 2.47 -0.57 -2.24", "imaginary_wavenumber_cm⁻¹": 70}, "end": {"metals_about_the_emptied_site": "In2GaZn"}, "end_over_the_start_eV": {"r²SCAN": 0.56, "HSE06": 0.58, "DD-PBE0": 0.59, "HISS": 0.59, "HSE06, relaxed": 0.57}, "barrier_eV": {"r²SCAN": 1.21, "HSE06": 1.29, "DD-PBE0": 1.3, "HISS": 1.35, "HSE06, relaxed": 1.28}, "barrier's_range_across_methods": {"eV": 0.14, "percent_of_their_mean": 11}, "zero-point_change_eV": -0.02, "rates": {"100 °C": {"prefactor_THz": 95.0, "log10_of_the_rate_per_second": {"r²SCAN": -2.3, "HSE06": -3.4, "DD-PBE0": -3.5, "HISS": -4.3, "HSE06, relaxed": -3.4}, "range_in_decades": 2.0}, "250 °C": {"prefactor_THz": 99.0, "log10_of_the_rate_per_second": {"r²SCAN": 2.4, "HSE06": 1.6, "DD-PBE0": 1.5, "HISS": 1.0, "HSE06, relaxed": 1.6}, "range_in_decades": 1.4}, "400 °C": {"prefactor_THz": 100.0, "log10_of_the_rate_per_second": {"r²SCAN": 5.0, "HSE06": 4.4, "DD-PBE0": 4.3, "HISS": 3.9, "HSE06, relaxed": 4.4}, "range_in_decades": 1.1}}}]}, {"charge": "0", "start": {"vacant_O_site_in_the_perfect_film": {"its_metals_(and_how_many_O_each_has)": "In at 2.05 Å (5 O), Ga at 2.07 Å (5 O), In at 2.24 Å (6 O), In at 2.31 Å (5 O)", "Bader_charge_e": -1.3, "electron's_potential_energy_over_the_mean_at_O_eV": 0.04}, "trapped_electrons": {"of_the_highest_filled_level": "In with 5 O has 19% (and gains 0.58 e), In with 4 O has 17% (and gains 0.57 e)", "closest_of_those_metals": "In–In at 2.86 Å, against 4.09 in the perfect film"}}, "search": "12 relaxations at neighbouring places, 11 NEBs and 17 saddles", "ionising": "It can give electrons to the conduction band. In r²SCAN the lowest such way found has its top 0.80 eV over the start. That is only an upper bound, and has no rate, since the band lies well over its true edge at this k-point. That way is lower than any hop that was found at this charge, so in r²SCAN it would probably ionise first.", "hops": [{"hop": "the vacancy moves", "saddles_on_the_way": 2, "film's_change": {"furthest_move": "O by 3.69 Å", "move_over_0.5_Å": "11 O, 5 In, 2 Zn and 1 Ga", "bonds_broken": "9 In–O, 1 Ga–O and 3 Zn–O", "bonds_made": "8 In–O, 2 Ga–O and 1 Zn–O"}, "saddle": {"its_unstable_mode_moves_most": "O", "moving_O's_metals": "In at 2.12 Å (5 O), Zn at 2.16 Å (5 O), In at 2.28 Å (5 O), In at 2.54 Å (5 O)", "atoms_within_3.5_Å_of_the_moving_O_xyz": "O 0.00 0.00 0.00; In -1.00 0.93 -1.62; Zn 1.04 0.45 1.84; In 0.84 -2.12 -0.13; In 2.24 0.37 -1.13; O 0.78 2.26 -1.23; O 1.31 -1.55 1.99; O -0.90 -0.32 2.80; O -1.21 -0.91 -2.54; O 2.65 1.10 0.83; O -0.72 -2.97 0.91; In -1.93 1.37 2.22; Ga -0.57 -2.12 2.54; Ga 0.42 3.35 0.20; O -0.34 2.87 1.81", "imaginary_wavenumber_cm⁻¹": 114}, "end": {"trapped_electrons": {"of_the_highest_filled_level": "In with 4 O has 20% (and gains 0.63 e), In with 4 O has 17% (and gains 0.50 e)", "closest_of_those_metals": "In–In at 2.87 Å, against 3.62 in the perfect film"}, "metals_about_the_emptied_site": "In4"}, "end_over_the_start_eV": {"r²SCAN": 0.91, "HSE06": 0.76, "DD-PBE0": 0.76, "HISS": 0.75, "HSE06, relaxed": 0.76}, "barrier_eV": {"r²SCAN": 2.1, "HSE06": 2.18, "DD-PBE0": 2.24, "HISS": 2.48, "HSE06, relaxed": 2.19}, "barrier's_range_across_methods": {"eV": 0.39, "percent_of_their_mean": 17}, "zero-point_change_eV": -0.06, "rates": {"100 °C": {"prefactor_THz": 320.0, "log10_of_the_rate_per_second": {"HSE06": -14.9, "DD-PBE0": -15.8, "HISS": -19.0}, "range_in_decades": 4.1}, "250 °C": {"prefactor_THz": 270.0, "log10_of_the_rate_per_second": {"HSE06": -6.5, "DD-PBE0": -7.2, "HISS": -9.5}, "range_in_decades": 2.9}, "400 °C": {"prefactor_THz": 250.0, "log10_of_the_rate_per_second": {"HSE06": -1.9, "DD-PBE0": -2.4, "HISS": -4.2}, "range_in_decades": 2.3}}, "notes": ["At the saddle, in r²SCAN and relaxed HSE06, the highest filled level lies over the conduction edge or within 0.3 eV of it, so in a larger cell the band may take its electrons."]}]}], "note_on_the_runs": "A run of rough relaxations has up to four, with the time of all and the steps of the longest.", "run_times": ["rough r²SCAN relaxations of a search, in our DFT code, 9 runs (170 atoms): 233 to 465 s each on 8 vCPUs (AMD EPYC).", "rough r²SCAN bands, with their saddles and descents, in our DFT code, 47 runs (170 atoms): 127 to 2,257 s each on 8 vCPUs (AMD EPYC, Intel Xeon).", "r²SCAN saddle search and single point, in our DFT code, 5 runs (170 atoms): 256 to 466 s each on 8 vCPUs (AMD EPYC).", "single points in HSE06, DD-PBE0, HISS, with the search for lower states, in our DFT code, 8 runs (170 atoms): 38 to 117 s each on one H200.", "r²SCAN relaxation and single point, in our DFT code, 4 runs (170 atoms): 231 to 293 s each on 8 vCPUs (AMD EPYC).", "HSE06 relaxation and single point, in our DFT code, 4 runs (170 atoms): 23 to 34 s each on one H200.", "the whole cell's rough r²SCAN force constants, by finite differences, in our DFT code, 6 runs (170 atoms): 173 to 214 s each on one H200.", "HSE06 saddle search and single point, in our DFT code, 3 runs (170 atoms): 32 to 41 s each on one H200.", "the whole cell's rough r²SCAN force constants, by finite differences, in our DFT code (170 atoms): 237 s on one H100.", "single points in r²SCAN, HSE06, DD-PBE0, HISS, with the search for lower states, in our DFT code, 2 runs (170 atoms): 43 to 46 s each on one H100."]}